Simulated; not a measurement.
{"series": "added Cl, on a rearranged form of bare C54-TiSi₂(001)", "what_changes": "the coverage", "about": "These values are gathered from the members' own records, and the series may have further members that aren't given here. A pair of members is compared in the methods that have both. The methods disagree on it if two put it in opposite orders, each by more than any stated margin, and it's otherwise too close to tell if one is within that margin. Signs are counted likewise. A percentage is null where the mean size is within the margin. Agreement between methods doesn't show that they're right.", "quantities": [{"quantity": "the mean energy of 1/2 Cl₂(g) → Cl(surface), in eV", "methods_and_checks": ["r²SCAN+rVV10, on the lowest structures that a search on learned potentials and DFT's relaxations found. A mean or a change counts from the starting surface. RPBE and rev-vdW-DF2 are single points on the r²SCAN+rVV10 structures and lattice, and of those only rev-vdW-DF2 has dispersion. The cell keeps the untreated lattice, so a modified layer can be strained. Energies have no zero-point, thermal or spin–orbit terms, and none is a barrier. These values haven't been checked against measurements. The starting surface is a rearranged form, which a search with nothing added found below the surface as it was first made."], "members": [{"member": "0.6 per nm², or 1/8 for each (1×1) cell of the unreconstructed face", "note": "Back bonds broken in the cell: 5. Added atoms that lie beneath a neighbour: 0. Atoms other than H, N, O, S and halogens that lie over 1.2 Å from the starting places that they best match: 1 Si (up to 2.1 Å). New bonds among the surface's own atoms: 2 Si–Si.", "r²SCAN+rVV10": -2.92, "RPBE": -2.04, "rev-vdW-DF2": -2.61}, {"member": "3.8 per nm², or 3/4 for each (1×1) cell of the unreconstructed face", "note": "Back bonds broken in the cell: 13. Added atoms that lie beneath a neighbour: 0. Atoms other than H, N, O, S and halogens that lie over 1.2 Å from the starting places that they best match: 4 Si (up to 3.8 Å) and 2 Ti (up to 3.9 Å). New bonds among the surface's own atoms: 12 Si–Ti and 6 Si–Si. These changes count from the rearranged start. Of the back bonds of the surface as it was first made it breaks fewer (none), so some may only undo that rearrangement.", "r²SCAN+rVV10": -2.79, "RPBE": -2.32, "rev-vdW-DF2": -2.68}, {"member": "5.1 per nm², or 1 for each (1×1) cell of the unreconstructed face", "note": "Back bonds broken in the cell: 15. Added atoms that lie beneath a neighbour: 0. Atoms other than H, N, O, S and halogens that lie over 1.2 Å from the starting places that they best match: 3 Si (up to 4.1 Å) and 2 Ti (up to 3.9 Å). New bonds among the surface's own atoms: 12 Si–Ti and 10 Si–Si. These changes count from the rearranged start. Of the back bonds of the surface as it was first made it breaks fewer (none), so some may only undo that rearrangement.", "r²SCAN+rVV10": -2.79, "RPBE": -2.31, "rev-vdW-DF2": -2.68}, {"member": "7.7 per nm², or 3/2 for each (1×1) cell of the unreconstructed face", "note": "Back bonds broken in the cell: 17. Added atoms that lie beneath a neighbour: 0. Atoms other than H, N, O, S and halogens that lie over 1.2 Å from the starting places that they best match: 4 Si (up to 4.1 Å) and 2 Ti (up to 3.3 Å; 1 lifted by over 1.5 Å, and at most 2.2). New bonds among the surface's own atoms: 6 Si–Ti and 10 Si–Si. These changes count from the rearranged start. Of the back bonds of the surface as it was first made it breaks fewer (9), so some may only undo that rearrangement.", "r²SCAN+rVV10": -2.46, "RPBE": -1.9, "rev-vdW-DF2": -2.32}, {"member": "11.5 per nm², or 9/4 for each (1×1) cell of the unreconstructed face", "note": "Back bonds broken in the cell: 34. Added atoms that lie beneath a neighbour: 2. Atoms other than H, N, O, S and halogens that lie over 1.2 Å from the starting places that they best match: 8 Si (up to 5.0 Å; 2 lifted by over 1.5 Å, and at most 2.1) and 2 Ti (up to 5.7 Å; 2 lifted by over 1.5 Å, and at most 4.9). With so many moved, another matching of the atoms could give far fewer broken and new bonds. New bonds among the surface's own atoms: 6 Si–Ti and 15 Si–Si. These changes count from the rearranged start. Of the back bonds of the surface as it was first made it breaks fewer (33), so some may only undo that rearrangement.", "r²SCAN+rVV10": -2.24, "RPBE": -1.72, "rev-vdW-DF2": -2.07}, {"member": "15.3 per nm², or 3 for each (1×1) cell of the unreconstructed face", "note": "Back bonds broken in the cell: 41. Added atoms that lie beneath a neighbour: 3. Atoms other than H, N, O, S and halogens that lie over 1.2 Å from the starting places that they best match: 10 Si (up to 6.2 Å; 4 lifted by over 1.5 Å, and at most 3.9) and 3 Ti (up to 8.9 Å; 2 lifted by over 1.5 Å, and at most 5.5). With so many moved, another matching of the atoms could give far fewer broken and new bonds. New bonds among the surface's own atoms: 7 Si–Ti and 13 Si–Si.", "r²SCAN+rVV10": -2.13, "RPBE": -1.63, "rev-vdW-DF2": -1.97}], "agreement": {"margin": 0.03, "all methods": {"on_each_member's_sign": {"agree": 6, "disagree": 0}, "on_each_pair's_order": {"agree": 12, "disagree": 2, "too_close_to_tell": 1}}, "RPBE against r²SCAN+rVV10": {"on_each_member's_sign": {"agree": 6, "disagree": 0}, "on_each_pair's_order": {"agree": 12, "disagree": 2, "too_close_to_tell": 1}, "mean_difference": 0.568, "mean_absolute_difference_as_percent_of_the_mean_size": 22.2, "mean_absolute_difference_in_changes_between_members_as_percent_of_their_mean_size": 39.0}, "rev-vdW-DF2 against r²SCAN+rVV10": {"on_each_member's_sign": {"agree": 6, "disagree": 0}, "on_each_pair's_order": {"agree": 12, "disagree": 2, "too_close_to_tell": 1}, "mean_difference": 0.167, "mean_absolute_difference_as_percent_of_the_mean_size": 6.5, "mean_absolute_difference_in_changes_between_members_as_percent_of_their_mean_size": 20.2}}}, {"quantity": "the change of the work function, in eV", "methods_and_checks": ["r²SCAN+rVV10, on the lowest structures that a search on learned potentials and DFT's relaxations found. A mean or a change counts from the starting surface. RPBE and rev-vdW-DF2 are single points on the r²SCAN+rVV10 structures and lattice, and of those only rev-vdW-DF2 has dispersion. The cell keeps the untreated lattice, so a modified layer can be strained. Energies have no zero-point, thermal or spin–orbit terms, and none is a barrier. These values haven't been checked against measurements. The starting surface is a rearranged form, which a search with nothing added found below the surface as it was first made. A rebuilt layer's shift of levels depends on the structure that its search ended in, which all the methods share. In 76 such layers a second search moved it by a mean 22% (0.24 eV) in r²SCAN+rVV10, and by up to 2 eV, with a change of sign. It moved 78 plain overlayers' shifts by a mean 4%, and seven of those by 0.05 to 0.5 eV."], "members": [{"member": "0.6 per nm², or 1/8 for each (1×1) cell of the unreconstructed face", "r²SCAN+rVV10": 0.09, "RPBE": 0.1, "rev-vdW-DF2": 0.09}, {"member": "3.8 per nm², or 3/4 for each (1×1) cell of the unreconstructed face", "r²SCAN+rVV10": 1.0, "RPBE": 1.01, "rev-vdW-DF2": 0.97}, {"member": "5.1 per nm², or 1 for each (1×1) cell of the unreconstructed face", "r²SCAN+rVV10": 1.38, "RPBE": 1.38, "rev-vdW-DF2": 1.31}, {"member": "7.7 per nm², or 3/2 for each (1×1) cell of the unreconstructed face", "r²SCAN+rVV10": 1.02, "RPBE": 1.01, "rev-vdW-DF2": 0.99}, {"member": "11.5 per nm², or 9/4 for each (1×1) cell of the unreconstructed face", "r²SCAN+rVV10": 0.9, "RPBE": 0.93, "rev-vdW-DF2": 0.89}, {"member": "15.3 per nm², or 3 for each (1×1) cell of the unreconstructed face", "r²SCAN+rVV10": 1.26, "RPBE": 1.25, "rev-vdW-DF2": 1.2}], "agreement": {"margin": 0.03, "all methods": {"on_each_member's_sign": {"agree": 6, "disagree": 0}, "on_each_pair's_order": {"agree": 14, "disagree": 0, "too_close_to_tell": 1}}, "RPBE against r²SCAN+rVV10": {"on_each_member's_sign": {"agree": 6, "disagree": 0}, "on_each_pair's_order": {"agree": 14, "disagree": 0, "too_close_to_tell": 1}, "mean_difference": 0.005, "mean_absolute_difference_as_percent_of_the_mean_size": 1.2, "mean_absolute_difference_in_changes_between_members_as_percent_of_their_mean_size": 3.6}, "rev-vdW-DF2 against r²SCAN+rVV10": {"on_each_member's_sign": {"agree": 6, "disagree": 0}, "on_each_pair's_order": {"agree": 14, "disagree": 0, "too_close_to_tell": 1}, "mean_difference": -0.0333, "mean_absolute_difference_as_percent_of_the_mean_size": 3.5, "mean_absolute_difference_in_changes_between_members_as_percent_of_their_mean_size": 6.6}}}, {"quantity": "the energy to take off TiCl(g), in eV", "methods_and_checks": ["r²SCAN+rVV10. Each value is one local removal from the lowest structure that a search found, with ligands from within 5 Å. What stays behind was only relaxed, so a value is an upper bound, and can jump by several eV between members with the atom that was within reach and how well its hole heals. All the methods share those structures, so their agreement doesn't make such a jump a trend in etching. None has been checked against a measurement. RPBE and rev-vdW-DF2 are single points on the r²SCAN+rVV10 structures and lattice, and of those only rev-vdW-DF2 has dispersion. The cell keeps the untreated lattice, so a modified layer can be strained. Energies have no zero-point, thermal or spin–orbit terms, and none is a barrier."], "members": [{"member": "3.8 per nm², or 3/4 for each (1×1) cell of the unreconstructed face", "note": "Bonds cut: 7 Si–Ti. It had 1 of its 1 ligand already.", "r²SCAN+rVV10": 5.79, "RPBE": 5.15, "rev-vdW-DF2": 6.06}, {"member": "5.1 per nm², or 1 for each (1×1) cell of the unreconstructed face", "note": "Bonds cut: 8 Si–Ti. It had 1 of its 1 ligand already.", "r²SCAN+rVV10": 5.87, "RPBE": 5.21, "rev-vdW-DF2": 6.14}, {"member": "7.7 per nm², or 3/2 for each (1×1) cell of the unreconstructed face", "note": "Bonds cut: 2 Si–Ti and 3 Ti–Cl. It had 1 of its 1 ligand already.", "r²SCAN+rVV10": 5.43, "RPBE": 4.66, "rev-vdW-DF2": 5.65}], "agreement": {"margin": 0.03, "all methods": {"on_each_member's_sign": {"agree": 3, "disagree": 0}, "on_each_pair's_order": {"agree": 3, "disagree": 0}}, "RPBE against r²SCAN+rVV10": {"on_each_member's_sign": {"agree": 3, "disagree": 0}, "on_each_pair's_order": {"agree": 3, "disagree": 0}, "mean_difference": -0.69, "mean_absolute_difference_as_percent_of_the_mean_size": 12.1, "mean_absolute_difference_in_changes_between_members_as_percent_of_their_mean_size": 29.5}, "rev-vdW-DF2 against r²SCAN+rVV10": {"on_each_member's_sign": {"agree": 3, "disagree": 0}, "on_each_pair's_order": {"agree": 3, "disagree": 0}, "mean_difference": 0.253, "mean_absolute_difference_as_percent_of_the_mean_size": 4.4, "mean_absolute_difference_in_changes_between_members_as_percent_of_their_mean_size": 11.4}}}, {"quantity": "the energy to take off TiCl₄(g), in eV", "methods_and_checks": ["r²SCAN+rVV10. Each value is one local removal from the lowest structure that a search found, with ligands from within 5 Å. What stays behind was only relaxed, so a value is an upper bound, and can jump by several eV between members with the atom that was within reach and how well its hole heals. All the methods share those structures, so their agreement doesn't make such a jump a trend in etching. None has been checked against a measurement. RPBE and rev-vdW-DF2 are single points on the r²SCAN+rVV10 structures and lattice, and of those only rev-vdW-DF2 has dispersion. The cell keeps the untreated lattice, so a modified layer can be strained. Energies have no zero-point, thermal or spin–orbit terms, and none is a barrier."], "members": [{"member": "7.7 per nm², or 3/2 for each (1×1) cell of the unreconstructed face", "note": "Bonds cut: 7 Si–Ti, 4 Si–Cl and 1 Ti–Cl. It had 2 of its 4 ligands, and took 2 from other atoms. With the rest in its lowest known form it would be 1.04 eV in r²SCAN+rVV10.", "r²SCAN+rVV10": 1.62, "RPBE": -0.46, "rev-vdW-DF2": 1.62}, {"member": "11.5 per nm², or 9/4 for each (1×1) cell of the unreconstructed face", "note": "Bonds cut: 2 Ti–Cl. It had 4 of its 4 ligands already.", "r²SCAN+rVV10": 0.59, "RPBE": -0.62, "rev-vdW-DF2": 0.48}, {"member": "15.3 per nm², or 3 for each (1×1) cell of the unreconstructed face", "note": "Bonds cut: 2 Ti–Cl. It had 4 of its 4 ligands already.", "r²SCAN+rVV10": 0.77, "RPBE": -0.62, "rev-vdW-DF2": 0.65}], "agreement": {"margin": 0.03, "all methods": {"on_each_member's_sign": {"agree": 0, "disagree": 3}, "on_each_pair's_order": {"agree": 2, "disagree": 0, "too_close_to_tell": 1}}, "RPBE against r²SCAN+rVV10": {"on_each_member's_sign": {"agree": 0, "disagree": 3}, "on_each_pair's_order": {"agree": 2, "disagree": 0, "too_close_to_tell": 1}, "mean_difference": -1.56, "mean_absolute_difference_as_percent_of_the_mean_size": 157.0, "mean_absolute_difference_in_changes_between_members_as_percent_of_their_mean_size": 84.5}, "rev-vdW-DF2 against r²SCAN+rVV10": {"on_each_member's_sign": {"agree": 3, "disagree": 0}, "on_each_pair's_order": {"agree": 3, "disagree": 0}, "mean_difference": -0.0767, "mean_absolute_difference_as_percent_of_the_mean_size": 7.7, "mean_absolute_difference_in_changes_between_members_as_percent_of_their_mean_size": 11.7}}}, {"quantity": "the energy to take off SiCl₄(g), in eV", "methods_and_checks": ["r²SCAN+rVV10. Each value is one local removal from the lowest structure that a search found, with ligands from within 5 Å. What stays behind was only relaxed, so a value is an upper bound, and can jump by several eV between members with the atom that was within reach and how well its hole heals. All the methods share those structures, so their agreement doesn't make such a jump a trend in etching. None has been checked against a measurement. RPBE and rev-vdW-DF2 are single points on the r²SCAN+rVV10 structures and lattice, and of those only rev-vdW-DF2 has dispersion. The cell keeps the untreated lattice, so a modified layer can be strained. Energies have no zero-point, thermal or spin–orbit terms, and none is a barrier."], "members": [{"member": "7.7 per nm², or 3/2 for each (1×1) cell of the unreconstructed face", "note": "Bonds cut: 3 Si–Si, 3 Si–Ti, 4 Ti–Cl and 2 Si–Cl. It had 1 of its 4 ligands, and took 3 from other atoms.", "r²SCAN+rVV10": 2.43, "RPBE": 0.54, "rev-vdW-DF2": 2.65}, {"member": "11.5 per nm², or 9/4 for each (1×1) cell of the unreconstructed face", "note": "Bonds cut: 1 Si–Si, 1 Ti–Cl and 1 Si–Cl. It had 3 of its 4 ligands, and took 1 from other atoms.", "r²SCAN+rVV10": 1.36, "RPBE": -0.03, "rev-vdW-DF2": 1.25}, {"member": "15.3 per nm², or 3 for each (1×1) cell of the unreconstructed face", "note": "Bonds cut: 1 Si–Si, 1 Si–Cl and 1 Ti–Cl. It had 3 of its 4 ligands, and took 1 from other atoms.", "r²SCAN+rVV10": 1.08, "RPBE": -0.5, "rev-vdW-DF2": 1.05}], "agreement": {"margin": 0.03, "all methods": {"on_each_member's_sign": {"agree": 1, "disagree": 1, "too_close_to_tell": 1}, "on_each_pair's_order": {"agree": 3, "disagree": 0}}, "RPBE against r²SCAN+rVV10": {"on_each_member's_sign": {"agree": 1, "disagree": 1, "too_close_to_tell": 1}, "on_each_pair's_order": {"agree": 3, "disagree": 0}, "mean_difference": -1.62, "mean_absolute_difference_as_percent_of_the_mean_size": 99.8, "mean_absolute_difference_in_changes_between_members_as_percent_of_their_mean_size": 37.0}, "rev-vdW-DF2 against r²SCAN+rVV10": {"on_each_member's_sign": {"agree": 3, "disagree": 0}, "on_each_pair's_order": {"agree": 3, "disagree": 0}, "mean_difference": 0.0267, "mean_absolute_difference_as_percent_of_the_mean_size": 7.4, "mean_absolute_difference_in_changes_between_members_as_percent_of_their_mean_size": 24.4}}}, {"quantity": "the energy to take off TiCl₃(g), in eV", "methods_and_checks": ["r²SCAN+rVV10. Each value is one local removal from the lowest structure that a search found, with ligands from within 5 Å. What stays behind was only relaxed, so a value is an upper bound, and can jump by several eV between members with the atom that was within reach and how well its hole heals. All the methods share those structures, so their agreement doesn't make such a jump a trend in etching. None has been checked against a measurement. RPBE and rev-vdW-DF2 are single points on the r²SCAN+rVV10 structures and lattice, and of those only rev-vdW-DF2 has dispersion. The cell keeps the untreated lattice, so a modified layer can be strained. Energies have no zero-point, thermal or spin–orbit terms, and none is a barrier."], "members": [{"member": "11.5 per nm², or 9/4 for each (1×1) cell of the unreconstructed face", "note": "Bonds cut: 2 Ti–Cl. It had 3 of its 3 ligands already.", "r²SCAN+rVV10": 2.04, "RPBE": 1.05, "rev-vdW-DF2": 2.09}, {"member": "15.3 per nm², or 3 for each (1×1) cell of the unreconstructed face", "note": "Bonds cut: 2 Ti–Cl. It had 3 of its 3 ligands already.", "r²SCAN+rVV10": 2.12, "RPBE": 1.05, "rev-vdW-DF2": 2.14}], "agreement": {"margin": 0.03, "all methods": {"on_each_member's_sign": {"agree": 2, "disagree": 0}, "on_each_pair's_order": {"agree": 0, "disagree": 0, "too_close_to_tell": 1}}, "RPBE against r²SCAN+rVV10": {"on_each_member's_sign": {"agree": 2, "disagree": 0}, "on_each_pair's_order": {"agree": 0, "disagree": 0, "too_close_to_tell": 1}, "mean_difference": -1.03, "mean_absolute_difference_as_percent_of_the_mean_size": 49.5, "mean_absolute_difference_in_changes_between_members_as_percent_of_their_mean_size": 100.0}, "rev-vdW-DF2 against r²SCAN+rVV10": {"on_each_member's_sign": {"agree": 2, "disagree": 0}, "on_each_pair's_order": {"agree": 1, "disagree": 0}, "mean_difference": 0.035, "mean_absolute_difference_as_percent_of_the_mean_size": 1.7, "mean_absolute_difference_in_changes_between_members_as_percent_of_their_mean_size": 37.5}}}]}